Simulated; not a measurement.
{"formula": "Ta3Se4", "space_group": "C2/m", "property": "Bader charges", "method": {"name": "r²SCAN, with Bader's analysis of the density", "program": "our DFT code", "known_error": "In our tests on over 100 crystals, our DFT code's and VASP's mean charges of an element differed by 0.01 e in the median, and by about 0.3 e at most, in perchlorates, where our DFT code's match a calculation with all the electrons."}, "notes": ["Sites are numbered by element in the order of the structure's list, and are given only where an element's atoms differ by 0.05 e or more.", "A Bader charge is not an oxidation state: in a salt it's usually smaller, and in an alloy it also counts how the atoms share the space.", "Our own script averages the atoms' charges, and gives any maximum of the density on a bond between two like atoms of a non-metal or metalloid to those atoms.", "Electrons between the atoms, as in an electride, count as an atom's unless the density has a maximum there.", "The values leave out spin–orbit coupling.", "The remaining notes are on the crystal's structure and ground state.", "The magnetic orders were compared without spin–orbit coupling, which is strong on Ta, and can change which is lowest."], "caution": "The crystal's structure or ground state is in some doubt; see the notes after the results.", "values": {"mean_charges_e": {"Ta": 1.32, "Se": -0.99}, "charges_of_unlike_sites_e": {"Ta1": 1.48, "Ta2": 1.25, "Se1": -0.92, "Se2": -1.06}, "mean_basin_volumes_Å3": {"Ta": 14.8, "Se": 23.7}}, "structure": {"cell": {"a": 14.132, "b": 3.401, "c": 6.351, "beta": 114.28}, "sites": [["Ta", "2a", 0, 0, 0], ["Ta", "4i", 0.2563, 0, 0.3282], ["Se", "4i", 0.1018, 0, 0.4455], ["Se", "4i", 0.3615, 0, 0.0271]], "relaxed_in": "r²SCAN", "starting_structure": "a guess, made by putting other elements into another crystal's structure, and relaxing or resizing it with learned potentials"}, "ground_state": {"method": "r²SCAN", "program": "our DFT code", "energy_above_hull_meV_per_atom": 75, "magnetic_order": "antiferromagnetic"}, "notes_on_the_results": {"notes": ["The remaining notes are on the crystal's structure and ground state.", "The crystal lies 75 meV per atom above another structure of this formula, one built by analogy with a form of Nb₃Se₄, in space group P6_3/m.", "Only some starts reach its moments, and DFT often gives such a metal moments that the real one lacks, so this one's may not be real."]}, "run_times": {"this_property": ["Our DFT code, r²SCAN single point with Bader charges (14 atoms, 432 k-points, spin-polarised): 2.3 min on 16 vCPUs (AMD EPYC)."]}}